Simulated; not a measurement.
{"material": "F-43m InP(110) on Ia-3 Dy₂O₃(110)", "family": "junctions of semiconductors and insulators", "design": {"substrate": "Dy2O3", "film": "InP", "fit": 1}, "method": "One abrupt interface between two stoichiometric slabs in vacuum, at 0 K, with the film strained to the substrate. Indices are on the axes of each space group's standard setting. Each crystal was relaxed beforehand in r²SCAN+rVV10 in VASP. The learned potential PET-MAD ranked its faces and endings, and with D3 chose the arrangement, and but for magnetic metals and some other magnets set the film's thinning and inner displacements and each slab's far face, which DFT holds as they are. r²SCAN+rVV10 in our DFT code (PAW, 480 eV, dipole correction) relaxed up to 6 Å on each side of the interface, and the same atoms of each slab alone, for up to three pairs of endings. The values are those of the pair with the highest work of separation less the cost of its two cuts, which is the potential's less what the bare slabs gain in DFT. Band edges are those of the unstrained bulk crystals in HSE06, plus any spin–orbit shift from r²SCAN in VASP, lined up by the atoms' potentials in each slab's middle, and followed to the interface along any field there.", "check_against_measurements": {"summary": "The valence offsets were compared with published measurements on 103 pairs, whatever face was measured, and the conduction offsets on 40, many of them derived from measured gaps. They were 0.91 and 0.93 eV off (root mean square). Half of the valence offsets were within 0.38 eV, but 19 missed by over 1 eV, and the worst by 3.9 eV. Sorted afterwards, those with a face that is said to be made neutral by a partly filled plane, or with a warning of a field, did no better than predicting no change, and those with a gap of over 6 eV were about 1.2 eV off. The work and the dipole are unchecked. About a fifth of the library was added after this comparison: most of its magnets, ordered alloys and semimetals, every crystal of over 24 atoms, and those with Pr, Nd or a noble gas.", "properties": {"valence offset": {"bar": "missed, with a mean error in a change of 0.92 eV, against a bar of 0.35 and 1.76 for predicting no change", "least_change_taken_as_resolved": "0.95 eV"}, "conduction offset": {"bar": "missed, with a mean error in a change of 0.70 eV, against a bar of 0.35 and 1.42 for predicting no change", "least_change_taken_as_resolved": "0.95 eV"}}}, "known_limit": "Where our DFT code holds a lanthanide's 4f shell in the core, it uses pslibrary's PAW files with an added f projector. That projector was set by agreement with VASP, so a repeat in VASP isn't wholly independent. Our DFT code often warns that a k-mesh, which is shifted off Γ, lacks the crystal's symmetry. For 107 bulk crystals with that warning, the HSE06 gaps were within 0.1 eV of VASP's. Its effect on the slabs is untested.", "warnings": ["The 4f electrons of Dy are held in the core, as for a trivalent atom, by pslibrary's PAW files with an added f projector that was set by agreement with VASP.", "Only those faces of Dy₂O₃ that have small cells were tried, so it may have one of lower energy.", "Nothing tests how far the two crystals would react in time, or whether this interface could be grown. Other faces, endings or oxygen contents can give very different values."], "substrate": {"formula": "Dy2O3", "space_group": "Ia-3", "lattice_lengths_A": [10.57, 10.57, 10.57], "face": "(110)", "cells_in_the_ending": 1, "outer_planes_before_relaxing": "Dy₃O₃, DyO₃ at 0.4 Å, DyO₃ at 1.9 Å, Dy₃O₂ at 2.2 Å", "on_the_relaxed_bare_face": "each element's outermost atom lies at a depth of 0.0 Å for O and 0.0 Å for Dy", "hse06_gap_eV": 5.49, "r2scan_rvv10_gap_without_spin_orbit_coupling_eV": 4.43, "spin_orbit_coupling_included": true, "bare_ionisation_energy_eV": 5.86, "bare_electron_affinity_eV": 0.37}, "film": {"formula": "InP", "space_group": "F-43m", "lattice_lengths_A": [5.886, 5.886, 5.886], "face": "(110)", "cells_in_the_ending": 1, "outer_planes_before_relaxing": "InP, InP at 2.1 Å", "on_the_relaxed_bare_face": "each element's outermost atom lies at a depth of 0.0 Å for P and 0.6 Å for In", "note": "The lattice lengths are the unstrained crystal's, and the bare levels the strained film's.", "hse06_gap_eV": 1.38, "r2scan_rvv10_gap_without_spin_orbit_coupling_eV": 1.06, "spin_orbit_coupling_included": true, "bare_ionisation_energy_eV": 5.71, "bare_electron_affinity_eV": 4.32}, "fit": "6 cells of InP(110) on 2 of Dy₂O₃(110), with [1-1-1] along [001], in 158.0 Å² and 332 atoms; the film is strained by +3.7% and +3.7% in the plane and −2.3% along its normal", "values": {"valence_offset_eV": 1.89, "conduction_offset_eV": -2.22, "work_of_separation_J_per_m2": 0.75, "shortest_distance_across_A": 2.17, "interface_dipole_eV": 1.74, "alignment": "straddling (type I), with the lower conduction edge in InP and the higher valence edge in InP"}, "standard_errors": {"work_of_separation_J_per_m2": 0.03, "valence_offset_eV": 0.3, "conduction_offset_eV": 0.3, "interface_dipole_eV": 0.2, "shortest_distance_across_A": 0.26}, "definitions": {"valence_offset_eV": "The film's valence edge less the substrate's.", "conduction_offset_eV": "The film's conduction edge less the substrate's.", "work_of_separation_J_per_m2": "The energy to part the interface into two relaxed slabs, with the film still strained.", "shortest_distance_across_A": "The shortest distance between an atom of the substrate and one of the film.", "interface_dipole_eV": "How far joining raises the film's levels against the substrate's, from where a common vacuum level puts them.", "standard_errors": "Rough allowances for tied endings, a field in a slab, charge in r²SCAN's bands or a semimetal's gap on the k-mesh. They aren't statistical, and leave out the method's own error."}, "search": ["the learned potential PET-MAD, with D3's dispersion, relaxed 64 placings of 2 pairs of endings, and has a work of separation of 0.80 J/m² for this one", "Dy₂O₃ ends, before relaxing and in one cell of its face, in Dy₃O₃, DyO₃ at 0.4 Å, DyO₃ at 1.9 Å, Dy₃O₂ at 2.2 Å", "InP ends, before relaxing and in one cell of its face, in InP, InP at 2.1 Å", "the potential has no spin, and was given Y in place of Dy"], "other_endings": ["in the same DFT with Dy₂O₃ ending in DyO₃, Dy₃O₂ at 0.4 Å, O at 0.6 Å, Dy₃O₃ at 2.1 Å, which ranks 0.06 J/m² behind: valence offset +2.49 eV, conduction offset −1.62 eV, dipole +2.14 eV and work of separation 0.68 J/m², with a bare ionisation energy of 6.06 eV for Dy₂O₃ and P–O nearest across (its joined cell's furthest atom, of O, moved 0.56 Å)", "another pair of endings ties with the first, in this ranking or in the potential's alone, so its values could have come first"], "bonding": "shortest distance across 2.17 Å (In–O, the film's atom first); contacts within 1.17 times their covalent radii and 0.7 Å of both atoms' shortest: In–O 3.2 per nm² at 2.17–2.32 Å, P–Dy 5.1 per nm² at 2.84–3.32 Å, In–Dy 1.3 per nm² at 3.32–3.63 Å", "structure": {"cell_A": [[6.102, 8.63, 0.0], [-12.205, 8.63, 0.0], [0.0, 0.0, 53.76]], "symbols": "O Dy O O Dy Dy O O Dy O Dy O O O Dy Dy O O O Dy O Dy O O Dy Dy O O Dy O Dy O O O Dy Dy O O O Dy O Dy O O Dy Dy O O Dy O Dy O O O Dy Dy O O O Dy O Dy O O Dy Dy O O Dy O Dy O O O Dy Dy O O O Dy O Dy O O Dy Dy O O Dy O Dy O O O Dy Dy O O O Dy O Dy O O Dy Dy O O Dy O Dy O O O Dy Dy O O O Dy O Dy O O Dy Dy O O Dy O Dy O O O Dy Dy O O O Dy O Dy O O Dy Dy O O Dy O Dy O O O Dy Dy O O O Dy O Dy O O Dy Dy O O Dy O Dy O O O Dy Dy O O O Dy O Dy O O Dy Dy O O Dy O Dy O O O Dy Dy O O O Dy In P In P In P In P In P In P In P In P In P In P In P In P In P In P In P In P In P In P In P In P In P In P In P In P In P In P In P In P In P In P In P In P In P In P In P In P In P In P In P In P In P In P In P In P In P In P In P In P In P In P In P In P In P In P In P In P In P In P In P In P In P In P In P In P In P In P", "substrate_atoms": 200, "positions_from_the_learned_potential_A": [[0.85, 4.25, 6.93], [-7.9, 8.84, 7.11], [-8.38, 10.96, 6.99], [-5.56, 14.55, 7.14], [1.54, 2.22, 7.29], [4.6, 6.52, 7.32], [2.44, 6.97, 7.18], [-3.71, 10.58, 7.5], [-1.24, 4.16, 7.47], [-9.94, 8.65, 7.54], [1.72, 5.34, 8.64], [5.24, 7.82, 8.88], [-6.96, 9.44, 8.94], [-8.17, 13.85, 8.91], [-7.8, 11.62, 9.03], [-1.71, 7.25, 8.95], [-5.61, 12.01, 9.17], [2.08, 3.1, 9.21], [-0.47, 5.39, 9.17], [-4.74, 9.89, 9.28], [-0.73, 8.53, 10.59], [4.37, 6.62, 10.71], [2.05, 6.43, 10.66], [-0.46, 2.31, 10.85], [-1.51, 4.32, 10.93], [-7.63, 8.63, 10.94], [-5.63, 14.96, 10.99], [-8.16, 10.84, 11.16], [-10.47, 10.65, 11.16], [-5.36, 8.7, 11.25], [-1.33, 7.41, 12.55], [-5.63, 11.86, 12.63], [-8.16, 14.2, 12.64], [-0.47, 5.25, 12.72], [1.72, 5.67, 12.79], [-4.38, 9.99, 12.79], [2.05, 3.46, 12.87], [0.85, 7.83, 12.95], [-11.35, 9.44, 12.96], [-7.82, 12.01, 13.03], [3.9, 8.62, 14.34], [-4.77, 13.08, 14.42], [-2.32, 6.71, 14.43], [-8.43, 10.47, 14.57], [4.58, 6.47, 14.66], [1.53, 2.16, 14.66], [-0.73, 2.48, 14.75], [2.32, 6.24, 14.89], [1.72, 8.49, 14.9], [-6.95, 12.95, 14.98], [-4.38, 9.57, 16.29], [2.2, 3.51, 16.36], [-0.85, 5.11, 16.38], [-11.21, 9.49, 16.45], [-1.72, 7.27, 16.53], [-7.82, 11.59, 16.53], [0.47, 7.7, 16.61], [5.11, 7.37, 16.68], [-6.58, 9.72, 16.7], [1.33, 5.53, 16.77], [-6.83, 12.86, 18.08], [1.33, 2.3, 18.16], [-4.05, 10.74, 18.17], [2.58, 6.61, 18.31], [-7.63, 8.63, 18.4], [-1.53, 4.32, 18.4], [-8.68, 10.65, 18.49], [-2.05, 6.52, 18.63], [-7.43, 14.96, 18.64], [0.73, 4.4, 18.72], [-7.44, 11.76, 20.04], [0.46, 7.54, 20.1], [-11.19, 9.84, 20.11], [-6.56, 9.57, 20.14], [-4.4, 10.02, 20.31], [1.75, 5.66, 20.27], [5.14, 7.77, 20.33], [-5.23, 12.17, 20.53], [-8.3, 13.78, 20.37], [-1.74, 7.72, 20.48], [1.01, 4.25, 21.9], [-7.77, 8.72, 21.85], [-8.49, 10.93, 21.83], [-5.34, 14.77, 22.15], [-10.68, 10.71, 22.14], [4.56, 6.52, 22.18], [2.32, 6.79, 22.24], [-3.82, 10.56, 22.54], [-1.28, 4.28, 22.39], [-9.95, 8.57, 22.5], [1.83, 5.21, 23.72], [5.34, 8.02, 23.71], [-6.69, 9.59, 23.51], [-8.16, 13.45, 23.35], [-7.87, 11.44, 23.89], [-1.73, 7.31, 23.91], [-5.68, 11.94, 24.55], [-10.12, 11.29, 24.29], [-0.29, 5.75, 24.02], [-4.79, 9.8, 24.3], [-2.2, 12.88, 6.93], [1.26, 8.84, 7.11], [0.77, 10.96, 6.99], [-2.51, 5.92, 7.14], [-1.51, 10.85, 7.29], [-4.55, 6.52, 7.32], [-6.71, 6.97, 7.18], [-0.66, 1.95, 7.5], [-4.29, 12.79, 7.47], [-0.79, 8.65, 7.54], [-7.43, 5.34, 8.64], [-3.91, 7.82, 8.88], [2.19, 9.44, 8.94], [-5.12, 5.22, 8.91], [1.35, 11.62, 9.03], [-4.76, 15.88, 8.95], [-2.56, 3.38, 9.17], [-0.97, 11.73, 9.21], [-3.52, 14.02, 9.17], [-1.69, 1.25, 9.28], [-9.89, 8.53, 10.59], [-4.78, 6.62, 10.71], [-7.1, 6.43, 10.66], [-3.51, 10.94, 10.85], [-4.56, 12.95, 10.93], [1.52, 8.63, 10.94], [-2.58, 6.33, 10.99], [1.0, 10.84, 11.16], [-1.32, 10.65, 11.16], [3.79, 8.7, 11.25], [-10.48, 7.41, 12.55], [-2.58, 3.23, 12.63], [-5.11, 5.57, 12.64], [-3.53, 13.88, 12.72], [-7.43, 5.67, 12.79], [-1.33, 1.36, 12.79], [-1.0, 12.09, 12.87], [-8.3, 7.83, 12.95], [-2.2, 9.44, 12.96], [-4.77, 3.38, 13.03], [-5.25, 8.62, 14.34], [-1.72, 4.45, 14.42], [-5.38, 15.34, 14.43], [0.73, 10.47, 14.57], [-4.58, 6.47, 14.66], [-1.53, 10.79, 14.66], [-3.78, 11.11, 14.75], [-6.83, 6.24, 14.89], [-7.43, 8.49, 14.9], [-3.9, 4.32, 14.98], [-1.33, 0.94, 16.29], [-0.85, 12.14, 16.36], [-3.9, 13.74, 16.38], [-2.05, 9.49, 16.45], [-4.77, 15.9, 16.53], [1.33, 11.59, 16.53], [-8.68, 7.7, 16.61], [-4.05, 7.37, 16.68], [2.58, 9.72, 16.7], [-1.72, 14.16, 16.77], [-3.78, 4.23, 18.08], [-1.72, 10.93, 18.16], [-1.0, 2.11, 18.17], [-6.58, 6.61, 18.31], [1.53, 8.63, 18.4], [-4.58, 12.95, 18.4], [0.47, 10.65, 18.49], [-5.11, 15.15, 18.63], [-4.38, 6.33, 18.64], [-2.32, 13.03, 18.72], [-4.35, 3.09, 20.04], [-8.68, 7.52, 20.08], [-2.1, 9.91, 20.14], [2.59, 9.56, 20.19], [-1.32, 1.36, 20.24], [-7.44, 5.64, 20.26], [-4.07, 7.78, 20.39], [-2.15, 3.57, 20.41], [-5.24, 5.11, 20.45], [-4.77, 16.28, 20.5], [-2.3, 12.98, 21.86], [1.32, 8.76, 21.91], [0.67, 11.0, 21.84], [-2.34, 6.24, 22.08], [-1.54, 10.82, 22.21], [-4.59, 6.43, 22.18], [-6.8, 6.73, 22.19], [-0.7, 2.0, 22.29], [-4.42, 12.8, 22.59], [-0.9, 8.66, 22.51], [-1.3, 13.86, 23.71], [-4.01, 7.69, 23.97], [2.27, 9.48, 23.7], [-5.14, 5.21, 24.14], [1.29, 11.57, 23.94], [-4.83, 15.93, 23.92], [-2.72, 3.39, 23.64], [-0.95, 11.77, 24.04], [-3.4, 14.12, 24.29], [-1.82, 1.33, 23.98], [-0.51, 8.64, 46.2], [-0.91, 3.3, 46.83], [-1.4, 4.68, 44.7], [0.15, 6.76, 44.64], [-0.38, 8.27, 42.57], [-0.87, 3.2, 42.63], [-1.39, 4.66, 40.57], [0.15, 6.77, 40.57], [-0.37, 8.26, 38.54], [-0.86, 3.17, 38.54], [-1.39, 4.66, 36.51], [0.15, 6.77, 36.51], [-0.37, 8.26, 34.47], [-0.86, 3.17, 34.47], [-1.39, 4.66, 32.44], [0.15, 6.77, 32.44], [-0.39, 8.25, 30.45], [-0.88, 3.23, 30.35], [-1.47, 4.67, 28.23], [0.2, 6.68, 28.43], [-0.34, 8.63, 26.96], [-0.88, 3.06, 26.27], [-6.62, 12.96, 46.2], [-7.01, 7.62, 46.83], [-7.5, 8.99, 44.7], [-5.95, 11.08, 44.64], [-6.48, 12.58, 42.57], [-6.98, 7.51, 42.63], [-7.49, 8.97, 40.57], [-5.95, 11.08, 40.57], [-6.47, 12.57, 38.54], [-6.96, 7.49, 38.54], [-7.49, 8.97, 36.51], [-5.95, 11.08, 36.51], [-6.47, 12.57, 34.47], [-6.96, 7.49, 34.47], [-7.49, 8.97, 32.44], [-5.95, 11.08, 32.44], [-6.43, 12.5, 30.35], [-6.95, 7.5, 30.36], [-7.45, 8.88, 28.22], [-5.88, 11.02, 28.24], [-6.34, 12.82, 26.43], [-7.18, 7.53, 26.01], [-4.58, 7.21, 46.2], [1.12, 10.5, 46.83], [0.64, 11.87, 44.7], [-3.92, 5.33, 44.64], [-4.45, 6.83, 42.57], [1.16, 10.39, 42.63], [0.65, 11.85, 40.57], [-3.91, 5.33, 40.57], [-4.44, 6.82, 38.54], [1.17, 10.37, 38.54], [0.65, 11.85, 36.51], [-3.91, 5.33, 36.51], [-4.44, 6.82, 34.47], [1.17, 10.37, 34.47], [0.65, 11.85, 32.44], [-3.91, 5.33, 32.44], [-4.43, 6.81, 30.31], [1.1, 10.42, 30.4], [0.59, 12.02, 28.39], [-3.96, 5.44, 28.11], [-4.77, 6.58, 25.79], [1.33, 10.43, 26.56], [1.52, 2.89, 46.2], [-4.98, 14.81, 46.83], [-5.47, 16.18, 44.7], [-10.02, 9.64, 44.64], [1.65, 2.51, 42.57], [-4.94, 14.7, 42.63], [-5.46, 16.17, 40.57], [-10.02, 9.65, 40.57], [1.66, 2.5, 38.54], [-4.93, 14.68, 38.54], [-5.46, 16.17, 36.51], [-10.02, 9.65, 36.51], [1.66, 2.5, 34.47], [-4.93, 14.68, 34.47], [-5.46, 16.17, 32.44], [-10.02, 9.65, 32.44], [1.68, 2.5, 30.39], [-4.9, 14.63, 30.49], [-5.46, 16.31, 28.68], [-9.95, 9.67, 28.33], [1.66, 2.71, 26.42], [-5.19, 15.03, 26.59], [-2.55, 14.4, 46.2], [-2.95, 9.06, 46.83], [-3.43, 10.43, 44.7], [-1.88, 12.52, 44.64], [-2.41, 14.02, 42.57], [-2.91, 8.95, 42.63], [-3.42, 10.41, 40.57], [-1.88, 12.52, 40.57], [-2.4, 14.01, 38.54], [-2.9, 8.93, 38.54], [-3.42, 10.41, 36.51], [-1.88, 12.52, 36.51], [-2.4, 14.01, 34.47], [-2.9, 8.93, 34.47], [-3.42, 10.41, 32.44], [-1.88, 12.52, 32.44], [-2.38, 14.01, 30.39], [-2.89, 8.93, 30.4], [-3.35, 10.38, 28.31], [-1.95, 12.58, 28.26], [-2.82, 14.32, 26.53], [-2.73, 8.87, 26.33], [3.55, 10.08, 46.2], [3.16, 4.74, 46.83], [2.67, 6.11, 44.7], [4.22, 8.2, 44.64], [3.69, 9.71, 42.57], [3.19, 4.64, 42.63], [2.68, 6.1, 40.57], [4.22, 8.21, 40.57], [3.7, 9.69, 38.54], [3.21, 4.61, 38.54], [2.68, 6.1, 36.51], [4.22, 8.21, 36.51], [3.7, 9.69, 34.47], [3.21, 4.61, 34.47], [2.68, 6.1, 32.44], [4.22, 8.21, 32.44], [3.62, 9.81, 30.58], [-8.96, 13.19, 30.48], [2.72, 5.99, 28.45], [4.22, 8.1, 28.74], [3.7, 9.95, 27.24], [3.25, 4.72, 26.36]], "relaxed_positions_A": [[0.85, 4.25, 6.93], [-7.9, 8.84, 7.11], [-8.38, 10.96, 6.99], [-5.56, 14.55, 7.14], [1.54, 2.22, 7.29], [4.6, 6.52, 7.32], [2.44, 6.97, 7.18], [-3.71, 10.58, 7.5], [-1.24, 4.16, 7.47], [-9.94, 8.65, 7.54], [1.72, 5.34, 8.64], [5.24, 7.82, 8.88], [-6.96, 9.44, 8.94], [-8.17, 13.85, 8.91], [-7.8, 11.62, 9.03], [-1.71, 7.25, 8.95], [-5.61, 12.01, 9.17], [2.08, 3.1, 9.21], [-0.47, 5.39, 9.17], [-4.74, 9.89, 9.28], [-0.73, 8.53, 10.59], [4.37, 6.62, 10.71], [2.05, 6.43, 10.66], [-0.46, 2.31, 10.85], [-1.51, 4.32, 10.93], [-7.63, 8.63, 10.94], [-5.63, 14.96, 10.99], [-8.16, 10.84, 11.16], [-10.47, 10.65, 11.16], [-5.36, 8.7, 11.25], [-1.33, 7.41, 12.55], [-5.63, 11.86, 12.63], [-8.16, 14.2, 12.64], [-0.47, 5.25, 12.72], [1.72, 5.67, 12.79], [-4.38, 9.99, 12.79], [2.05, 3.46, 12.87], [0.85, 7.83, 12.95], [-11.35, 9.44, 12.96], [-7.82, 12.01, 13.03], [3.9, 8.62, 14.34], [-4.77, 13.08, 14.42], [-2.32, 6.71, 14.43], [-8.43, 10.47, 14.57], [4.58, 6.47, 14.66], [1.53, 2.16, 14.66], [-0.73, 2.48, 14.75], [2.32, 6.24, 14.89], [1.72, 8.49, 14.9], [-6.95, 12.95, 14.98], [-4.38, 9.57, 16.29], [2.2, 3.51, 16.36], [-0.85, 5.11, 16.38], [-11.21, 9.49, 16.45], [-1.72, 7.27, 16.53], [-7.82, 11.59, 16.53], [0.47, 7.7, 16.61], [5.11, 7.37, 16.68], [-6.58, 9.72, 16.7], [1.33, 5.53, 16.77], [-6.83, 12.86, 18.08], [1.33, 2.3, 18.16], [-4.05, 10.74, 18.17], [2.58, 6.61, 18.31], [-7.63, 8.63, 18.4], [-1.53, 4.32, 18.4], [-8.68, 10.65, 18.49], [-2.05, 6.52, 18.63], [-7.43, 14.96, 18.64], [0.73, 4.4, 18.72], [-7.44, 11.76, 20.03], [0.46, 7.53, 20.1], [-11.19, 9.84, 20.11], [-6.56, 9.57, 20.14], [-4.4, 10.02, 20.31], [1.75, 5.66, 20.27], [5.14, 7.78, 20.32], [-5.23, 12.17, 20.52], [-8.3, 13.78, 20.37], [-1.74, 7.73, 20.47], [1.02, 4.25, 21.89], [-7.77, 8.73, 21.84], [-8.48, 10.93, 21.82], [-5.34, 14.78, 22.15], [-10.68, 10.71, 22.13], [4.56, 6.54, 22.17], [2.33, 6.79, 22.23], [-3.82, 10.57, 22.51], [-1.27, 4.28, 22.37], [-9.94, 8.58, 22.49], [1.84, 5.21, 23.7], [5.35, 8.03, 23.69], [-6.68, 9.58, 23.49], [-8.15, 13.45, 23.34], [-7.87, 11.44, 23.87], [-1.73, 7.31, 23.89], [-5.67, 11.93, 24.53], [-10.11, 11.3, 24.27], [-0.29, 5.75, 23.98], [-4.77, 9.8, 24.27], [-2.2, 12.88, 6.93], [1.26, 8.84, 7.11], [0.77, 10.96, 6.99], [-2.51, 5.92, 7.14], [-1.51, 10.85, 7.29], [-4.55, 6.52, 7.32], [-6.71, 6.97, 7.18], [-0.66, 1.95, 7.5], [-4.29, 12.79, 7.47], [-0.79, 8.65, 7.54], [-7.43, 5.34, 8.64], [-3.91, 7.82, 8.88], [2.19, 9.44, 8.94], [-5.12, 5.22, 8.91], [1.35, 11.62, 9.03], [-4.76, 15.88, 8.95], [-2.56, 3.38, 9.17], [-0.97, 11.73, 9.21], [-3.52, 14.02, 9.17], [-1.69, 1.25, 9.28], [-9.89, 8.53, 10.59], [-4.78, 6.62, 10.71], [-7.1, 6.43, 10.66], [-3.51, 10.94, 10.85], [-4.56, 12.95, 10.93], [1.52, 8.63, 10.94], [-2.58, 6.33, 10.99], [1.0, 10.84, 11.16], [-1.32, 10.65, 11.16], [3.79, 8.7, 11.25], [-10.48, 7.41, 12.55], [-2.58, 3.23, 12.63], [-5.11, 5.57, 12.64], [-3.53, 13.88, 12.72], [-7.43, 5.67, 12.79], [-1.33, 1.36, 12.79], [-1.0, 12.09, 12.87], [-8.3, 7.83, 12.95], [-2.2, 9.44, 12.96], [-4.77, 3.38, 13.03], [-5.25, 8.62, 14.34], [-1.72, 4.45, 14.42], [-5.38, 15.34, 14.43], [0.73, 10.47, 14.57], [-4.58, 6.47, 14.66], [-1.53, 10.79, 14.66], [-3.78, 11.11, 14.75], [-6.83, 6.24, 14.89], [-7.43, 8.49, 14.9], [-3.9, 4.32, 14.98], [-1.33, 0.94, 16.29], [-0.85, 12.14, 16.36], [-3.9, 13.74, 16.38], [-2.05, 9.49, 16.45], [-4.77, 15.9, 16.53], [1.33, 11.59, 16.53], [-8.68, 7.7, 16.61], [-4.05, 7.37, 16.68], [2.58, 9.72, 16.7], [-1.72, 14.16, 16.77], [-3.78, 4.23, 18.08], [-1.72, 10.93, 18.16], [-1.0, 2.11, 18.17], [-6.58, 6.61, 18.31], [1.53, 8.63, 18.4], [-4.58, 12.95, 18.4], [0.47, 10.65, 18.49], [-5.11, 15.15, 18.63], [-4.38, 6.33, 18.64], [-2.32, 13.03, 18.72], [-4.35, 3.09, 20.03], [-8.68, 7.51, 20.07], [-2.1, 9.9, 20.13], [2.59, 9.56, 20.19], [-1.32, 1.36, 20.24], [-7.44, 5.65, 20.25], [-4.07, 7.78, 20.38], [-2.16, 3.57, 20.41], [-5.25, 5.1, 20.44], [-4.77, 16.29, 20.5], [-2.3, 12.98, 21.85], [1.32, 8.76, 21.89], [0.66, 11.01, 21.83], [-2.34, 6.25, 22.06], [-1.54, 10.83, 22.18], [-4.59, 6.43, 22.16], [-6.81, 6.74, 22.17], [-0.7, 2.01, 22.28], [-4.42, 12.8, 22.59], [-0.9, 8.67, 22.5], [-1.31, 13.86, 23.7], [-4.01, 7.71, 23.93], [2.28, 9.49, 23.67], [-5.14, 5.22, 24.12], [1.29, 11.58, 23.91], [-4.83, 15.95, 23.91], [-2.71, 3.41, 23.64], [-0.95, 11.77, 24.03], [-3.41, 14.11, 24.28], [-1.81, 1.35, 23.99], [-0.51, 8.64, 46.21], [-0.91, 3.29, 46.84], [-1.39, 4.67, 44.71], [0.16, 6.76, 44.64], [-0.38, 8.26, 42.58], [-0.87, 3.19, 42.63], [-1.38, 4.65, 40.58], [0.16, 6.76, 40.58], [-0.37, 8.25, 38.55], [-0.86, 3.17, 38.55], [-1.38, 4.65, 36.51], [0.16, 6.76, 36.51], [-0.37, 8.25, 34.48], [-0.86, 3.17, 34.48], [-1.38, 4.65, 32.45], [0.16, 6.76, 32.44], [-0.39, 8.24, 30.45], [-0.88, 3.22, 30.36], [-1.47, 4.65, 28.23], [0.2, 6.67, 28.43], [-0.35, 8.63, 26.97], [-0.87, 3.06, 26.27], [-6.61, 12.95, 46.21], [-7.01, 7.61, 46.84], [-7.5, 8.98, 44.71], [-5.95, 11.07, 44.64], [-6.48, 12.57, 42.58], [-6.97, 7.5, 42.63], [-7.49, 8.97, 40.58], [-5.94, 11.08, 40.58], [-6.47, 12.56, 38.55], [-6.96, 7.48, 38.55], [-7.49, 8.97, 36.51], [-5.94, 11.08, 36.51], [-6.47, 12.56, 34.48], [-6.96, 7.48, 34.48], [-7.49, 8.97, 32.45], [-5.94, 11.08, 32.44], [-6.43, 12.49, 30.34], [-6.95, 7.49, 30.37], [-7.44, 8.85, 28.22], [-5.89, 11.02, 28.24], [-6.34, 12.81, 26.41], [-7.19, 7.53, 26.01], [-4.58, 7.2, 46.21], [1.13, 10.49, 46.84], [0.64, 11.86, 44.71], [-3.91, 5.32, 44.64], [-4.44, 6.82, 42.58], [1.16, 10.38, 42.63], [0.65, 11.84, 40.58], [-3.91, 5.32, 40.58], [-4.43, 6.81, 38.55], [1.18, 10.36, 38.55], [0.65, 11.84, 36.51], [-3.91, 5.32, 36.51], [-4.43, 6.81, 34.48], [1.18, 10.36, 34.48], [0.65, 11.84, 32.45], [-3.91, 5.32, 32.44], [-4.42, 6.79, 30.31], [1.1, 10.42, 30.4], [0.59, 12.01, 28.38], [-3.97, 5.43, 28.1], [-4.76, 6.6, 25.76], [1.32, 10.43, 26.54], [1.52, 2.88, 46.21], [-4.98, 14.8, 46.84], [-5.46, 16.17, 44.71], [-10.01, 9.63, 44.64], [1.66, 2.51, 42.58], [-4.94, 14.7, 42.63], [-5.45, 16.16, 40.58], [-10.01, 9.64, 40.58], [1.67, 2.49, 38.55], [-4.93, 14.67, 38.55], [-5.45, 16.16, 36.51], [-10.01, 9.64, 36.51], [1.67, 2.49, 34.48], [-4.93, 14.67, 34.48], [-5.45, 16.16, 32.45], [-10.01, 9.64, 32.44], [1.68, 2.48, 30.38], [-4.9, 14.62, 30.49], [-5.45, 16.3, 28.67], [-9.94, 9.66, 28.32], [1.67, 2.72, 26.42], [-5.22, 15.04, 26.57], [-2.54, 14.39, 46.21], [-2.94, 9.05, 46.84], [-3.43, 10.42, 44.71], [-1.88, 12.51, 44.64], [-2.41, 14.01, 42.58], [-2.9, 8.94, 42.63], [-3.42, 10.4, 40.58], [-1.88, 12.51, 40.58], [-2.4, 14.0, 38.55], [-2.89, 8.92, 38.55], [-3.42, 10.4, 36.51], [-1.88, 12.51, 36.51], [-2.4, 14.0, 34.48], [-2.89, 8.92, 34.48], [-3.42, 10.4, 32.45], [-1.88, 12.51, 32.44], [-2.37, 13.99, 30.38], [-2.9, 8.92, 30.41], [-3.36, 10.37, 28.31], [-1.96, 12.57, 28.25], [-2.84, 14.32, 26.51], [-2.76, 8.83, 26.33], [3.56, 10.07, 46.21], [3.16, 4.73, 46.84], [2.67, 6.1, 44.71], [4.22, 8.19, 44.64], [3.69, 9.7, 42.58], [3.2, 4.63, 42.63], [2.68, 6.09, 40.58], [4.23, 8.2, 40.58], [3.7, 9.69, 38.55], [3.21, 4.6, 38.55], [2.68, 6.09, 36.51], [4.23, 8.2, 36.51], [3.7, 9.69, 34.48], [3.21, 4.6, 34.48], [2.68, 6.09, 32.45], [4.23, 8.2, 32.44], [3.62, 9.8, 30.57], [-8.95, 13.18, 30.48], [2.72, 5.98, 28.45], [4.22, 8.09, 28.73], [3.69, 9.95, 27.25], [3.25, 4.73, 26.34]], "largest_force_eV_per_A": 0.027}, "run_times": ["structure search with the learned potential PET-MAD and D3 (332 atoms): 1,399 s on 16 vCPUs (AMD EPYC).", "r²SCAN+rVV10 potentials and edges of a bulk crystal in our DFT code, 2 runs (2 to 40 atoms): 9 to 13 s each on 16 vCPUs (AMD EPYC, Intel Xeon).", "HSE06 band edges of a bulk crystal in our DFT code (40 atoms): 116 s on 60 vCPUs (AMD EPYC).", "HSE06 band edges of a bulk crystal in our DFT code (2 atoms): 19 s on 16 vCPUs (Intel Xeon).", "r²SCAN+rVV10 relaxation of a slab in our DFT code, 2 runs (332 atoms): 574 to 2,211 s each on 60 vCPUs (Intel Xeon).", "r²SCAN+rVV10 single point of a slab in our DFT code, 2 runs (332 atoms): 352 to 505 s each on 60 vCPUs (Intel Xeon).", "r²SCAN+rVV10 relaxation of a slab in our DFT code, 3 runs (132 to 200 atoms): 177 to 309 s each on 16 vCPUs (AMD EPYC).", "r²SCAN+rVV10 single point of a slab in our DFT code, 3 runs (132 to 200 atoms): 76 to 168 s each on 16 vCPUs (AMD EPYC)."]}